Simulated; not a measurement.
{"series": "Pairs of a vacancy of P with a defect on a site of Ga in zinc-blende GaP, at the charge -1", "what_changes": "the partner", "about": "These values are gathered from the members' own records, and the series may have further members that aren't given here. A pair of members is compared in the methods that have both. The methods disagree on it if two put it in opposite orders, each by more than any stated margin, and it's otherwise too close to tell if one is within that margin. Signs are counted likewise. A percentage is null where the mean size is within the margin. Agreement between methods doesn't show that they're right.", "quantities": [{"quantity": "the relaxation volume with the Fermi level tied to the valence band's edge, in Å³", "methods_and_checks": ["Plane-wave PAW DFT, from supercells' stresses, with each method on its own lattice. Against measurements, and as a share of their mean size, HSE06 missed the volumes of 12 dopants in Si, Ge, GaAs and diamond by 20% on average, the pressure shifts of 16 levels in Si, Ge, GaAs and InP by 19%, and the traceless dipoles of 6 defects in Si and diamond by 26%, with every clear sign right. Most of those levels' shifts are largely the band's own. No other host was checked, and so no oxide or nitride."], "members": [{"member": "Cd on a site of Ga", "HSE06": -12.1, "DD-r²SCAN": -12.1, "r²SCAN": -12.6}, {"member": "Mg on a site of Ga", "HSE06": -12.1, "DD-r²SCAN": -11.7, "r²SCAN": -12.1}, {"member": "Zn on a site of Ga", "HSE06": -12.4, "DD-r²SCAN": -12.5, "r²SCAN": -13.0}], "agreement": {"margin": 0.7, "all methods": {"on_each_member's_sign": {"agree": 3, "disagree": 0}, "on_each_pair's_order": {"agree": 0, "disagree": 0, "too_close_to_tell": 3}}, "DD-r²SCAN against HSE06": {"on_each_member's_sign": {"agree": 3, "disagree": 0}, "on_each_pair's_order": {"agree": 0, "disagree": 0, "too_close_to_tell": 3}, "mean_difference": 0.1, "mean_absolute_difference_as_percent_of_the_mean_size": 1.4, "mean_absolute_difference_in_changes_between_members_as_percent_of_their_mean_size": null}, "r²SCAN against HSE06": {"on_each_member's_sign": {"agree": 3, "disagree": 0}, "on_each_pair's_order": {"agree": 0, "disagree": 0, "too_close_to_tell": 3}, "mean_difference": -0.367, "mean_absolute_difference_as_percent_of_the_mean_size": 3.0, "mean_absolute_difference_in_changes_between_members_as_percent_of_their_mean_size": null}}}]}